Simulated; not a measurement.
{"material": "Pm-3m ZrRh₃(110) on P-4m2 AlGaAs₂(100) [zincblende (110)]", "family": "metals on semiconductors and insulators", "design": {"substrate": "AlGaAs2", "film": "ZrRh3", "fit": 1}, "method": "One abrupt interface between two stoichiometric slabs in vacuum, at 0 K, with the film strained to the substrate. Indices are on the axes of each space group's standard setting. Each crystal was relaxed beforehand in r²SCAN+rVV10 in VASP. The learned potential PET-MAD ranked its faces and endings, and with D3 chose the arrangement, and but for magnetic metals and some other magnets set the film's thinning and inner displacements and each slab's far face, which DFT holds as they are. r²SCAN+rVV10 in our DFT code (PAW, 480 eV, dipole correction) relaxed up to 6 Å on each side of the interface, and the same atoms of each slab alone, for up to three pairs of endings. The values are those of the pair with the highest work of separation less the cost of its two cuts, which is the potential's less what the bare slabs gain in DFT. Band edges are those of the unstrained bulk crystals in HSE06, plus any spin–orbit shift from r²SCAN in VASP, lined up by the atoms' potentials in each slab's middle, and followed to the interface along any field there.", "check_against_measurements": {"summary": "The barriers were compared with published measurements on 249 pairs, whatever face was measured and with a pair's two barriers related by its measured gap, and were 0.45 eV off for electrons and 0.53 for holes (root mean square), with the largest misses on wide gaps. Their differences between two substrates under one metal beat predicting none, though for electrons only narrowly without the gaps of over 5 eV, but those between two metals on one substrate didn't: they were 0.44 eV off against 0.38, though 70% of those measured at 0.2 eV or more had the right sign. The works were compared with those of 62 pairs, mostly from liquid drops on ceramics or glass and then raised by 28% (the median by which the solid metals' calculated surface energies exceed their liquids' measured surface tensions), and were 0.76 J/m² too high on average, most of all on nitrides, SiC and diamond, and their differences were worse than predicting none (1.04 against 0.54 J/m²). The dipole is unchecked. Where two metals' barriers were calculated to differ by 0.65 eV or more, the measured difference was typically a third of that, so a ranking of metals is the calculation's, and may not hold in real contacts. The 25 electron barriers that were calculated at 0.6 eV or less, with 1.5 eV or more for holes, were 0.5 eV too low on average. About a fifth of the library was added after this comparison: most of its magnets, ordered alloys and semimetals, every crystal of over 24 atoms, and those with Pr, Nd or a noble gas. Eleven electron barriers with those metals, seven of them Cr's, were then 0.77 eV off, or 0.43 without Cr on BN, which was 2.2 eV too low. Three more were stopped unfinished.", "properties": {"electron barrier": {"bar": "missed, with an error in a change of substrate of 0.63 eV, against a bar of 0.40 and 1.31 for predicting no change", "least_change_taken_as_resolved": "0.65 eV"}, "hole barrier": {"bar": "missed, with an error in a change of substrate of 0.80 eV, against a bar of 0.40 and 1.71 for predicting no change", "least_change_taken_as_resolved": "0.8 eV"}}, "failed": {"a barrier's change between two metals on one substrate": "an error of 0.44 eV, against a bar of 0.40 and 0.38 for predicting no change", "work of separation": "an error in a change of 1.04 J/m², against a bar of 0.45 and 0.54 for predicting no change"}}, "known_limit": "Against measurements of liquid metals on crystals with a gap, this method's works of separation did worse than predicting no change. They are those of ideal, clean faces, and can be many times the measured ones, above all on diamond, SiC and nitrides.", "warnings": ["Under this face, AlGaAs₂'s ordered cell has planes with unlike shares of Ga and Al, where a random alloy's are alike. So its bare levels and the values belong to this ordering and ending, and needn't be the alloy's.", "AlGaAs₂ is a small ordered cell, which stands for a crystal whose mixed atoms are usually disordered. Its gap and band edges may differ from a random one's by a few tenths of an eV.", "Nothing tests how far the two crystals would react in time, or whether this interface could be grown. Other faces, endings or oxygen contents can give very different values."], "caution": "Some of these results are doubtful; see the notes after them.", "substrate": {"formula": "AlGaAs2", "space_group": "P-4m2", "lattice_lengths_A": [3.996, 3.996, 5.672], "face": "(100)", "cells_in_the_ending": 1, "outer_planes_before_relaxing": "AlAs, GaAs at 2.0 Å", "on_the_relaxed_bare_face": "each element's outermost atom lies at a depth of 0.0 Å for As, 0.7 Å for Al and 2.1 Å for Ga", "hse06_gap_eV": 1.75, "r2scan_rvv10_gap_without_spin_orbit_coupling_eV": 1.46, "spin_orbit_coupling_included": true, "bare_ionisation_energy_eV": 5.4, "bare_electron_affinity_eV": 3.65}, "film": {"formula": "ZrRh3", "space_group": "Pm-3m", "lattice_lengths_A": [3.922, 3.922, 3.922], "face": "(110)", "cells_in_the_ending": 1, "outer_planes_before_relaxing": "Rh₂, ZrRh at 1.4 Å, Rh₂ at 2.8 Å", "on_the_relaxed_bare_face": "each element's outermost atom lies at a depth of 0.0 Å for Rh and 1.2 Å for Zr", "note": "The lattice lengths are the unstrained crystal's, and the bare levels the strained film's.", "bare_work_function_eV": 4.48}, "fit": "1 cell of ZrRh₃(110) on 1 of AlGaAs₂(100), with [001] along [010], in 22.7 Å² and 44 atoms; the film is strained by +2.3% and +1.9% in the plane and −1.1% along its normal", "values": {"electron_barrier_eV": 0.93, "hole_barrier_eV": 0.82, "work_of_separation_J_per_m2": 3.38, "shortest_distance_across_A": 2.26, "interface_dipole_eV": -0.1}, "standard_errors": {}, "definitions": {"electron_barrier_eV": "The substrate's conduction edge less the Fermi level.", "hole_barrier_eV": "The Fermi level less the substrate's valence edge.", "work_of_separation_J_per_m2": "The energy to part the interface into two relaxed slabs, with the film still strained.", "shortest_distance_across_A": "The shortest distance between an atom of the substrate and one of the film.", "interface_dipole_eV": "How far joining raises the film's levels against the substrate's, from where a common vacuum level puts them."}, "search": ["the learned potential PET-MAD, with D3's dispersion, relaxed 32 placings of 4 pairs of endings, and has a work of separation of 3.49 J/m² for this one", "AlGaAs₂ ends, before relaxing and in one cell of its face, in AlAs, GaAs at 2.0 Å", "ZrRh₃ ends, before relaxing and in one cell of its face, in Rh₂, ZrRh at 1.4 Å, Rh₂ at 2.8 Å", "AlGaAs₂'s indices are on its ordered cell's axes, and its (100) is the (110) face of its parent zincblende"], "other_endings": ["in the same DFT with AlGaAs₂ ending in GaAs, AlAs at 2.0 Å, which ranks 0.29 J/m² behind: electron barrier 1.00 eV, hole barrier 0.75 eV, dipole −0.28 eV and work of separation 3.09 J/m², with a bare ionisation energy of 5.52 eV for AlGaAs₂ and Rh–As nearest across (its joined cell's furthest atom, of Ga, moved 1.15 Å; less sure, for the start of a reaction or of mixing)", "in the same DFT with ZrRh₃ ending in ZrRh, Rh₂ at 1.4 Å, ZrRh at 2.8 Å, which ranks 0.91 J/m² behind: electron barrier 1.19 eV, hole barrier 0.56 eV, dipole −0.90 eV and work of separation 2.47 J/m², with a bare work function of 3.94 eV for ZrRh₃ and Rh–As nearest across (its joined cell's furthest atom, of Al, moved 0.38 Å)"], "bonding": "shortest distance across 2.26 Å (Rh–As, the film's atom first); contacts within 1.17 times their covalent radii and 0.7 Å of both atoms' shortest: Rh–As 8.8 per nm² at 2.26–2.28 Å, Rh–Al 22.1 per nm² at 2.48–2.67 Å", "structure": {"cell_A": [[3.996, 0.0, 0.0], [0.0, 5.672, 0.0], [0.0, 0.0, 50.4]], "symbols": "Ga As Al As Ga As Al As Ga As Al As Ga As Al As Ga As Al As Ga As Al As Zr Rh Rh Rh Zr Rh Rh Rh Zr Rh Rh Rh Zr Rh Rh Rh Zr Rh Rh Rh", "substrate_atoms": 24, "positions_from_the_learned_potential_A": [[3.99, 5.25, 7.87], [1.99, 4.08, 7.18], [2.0, 2.85, 9.31], [3.99, 1.43, 9.43], [0.0, 5.65, 11.43], [2.0, 4.22, 11.39], [2.0, 2.84, 13.41], [0.0, 1.42, 13.41], [0.0, 0.0, 15.4], [2.0, 4.25, 15.4], [2.0, 2.84, 17.4], [0.0, 1.42, 17.4], [0.0, 0.0, 19.4], [2.0, 4.25, 19.4], [2.0, 2.84, 21.4], [0.0, 1.42, 21.4], [0.0, 0.0, 23.4], [2.0, 4.25, 23.4], [2.0, 2.85, 25.42], [3.99, 1.46, 25.34], [0.0, 5.6, 27.2], [2.0, 4.2, 27.48], [1.98, 3.89, 29.99], [3.99, 1.12, 29.36], [1.98, 1.12, 43.14], [1.98, 3.95, 43.22], [3.98, 5.38, 42.03], [3.98, 2.54, 42.03], [1.98, 3.96, 40.6], [1.98, 1.13, 40.61], [3.98, 2.54, 39.24], [3.98, 5.38, 39.24], [1.98, 1.13, 37.88], [1.98, 3.96, 37.88], [3.98, 5.38, 36.51], [3.98, 2.54, 36.51], [1.98, 3.97, 35.16], [1.98, 1.13, 35.13], [3.98, 2.52, 33.78], [3.98, 5.4, 33.78], [1.98, 1.12, 32.39], [1.98, 3.96, 32.46], [3.98, 5.26, 31.07], [3.98, 2.64, 31.04]], "relaxed_positions_A": [[3.99, 5.25, 7.87], [1.99, 4.08, 7.18], [2.0, 2.85, 9.31], [3.99, 1.43, 9.43], [0.0, 5.65, 11.43], [2.0, 4.22, 11.39], [2.0, 2.84, 13.41], [0.0, 1.42, 13.41], [0.0, 0.0, 15.4], [2.0, 4.25, 15.4], [2.0, 2.84, 17.4], [0.0, 1.42, 17.4], [0.0, 0.0, 19.4], [2.0, 4.25, 19.4], [2.0, 2.84, 21.4], [0.0, 1.42, 21.4], [0.0, 0.0, 23.4], [2.0, 4.25, 23.4], [2.0, 2.86, 25.43], [3.99, 1.46, 25.35], [-0.0, 5.61, 27.22], [1.99, 4.21, 27.48], [1.99, 3.85, 30.0], [3.99, 1.08, 29.42], [1.99, 1.11, 43.18], [1.98, 3.94, 43.26], [3.98, 5.37, 42.07], [3.98, 2.53, 42.07], [1.98, 3.95, 40.64], [1.98, 1.12, 40.65], [3.98, 2.53, 39.29], [3.98, 5.37, 39.29], [1.98, 1.12, 37.92], [1.98, 3.95, 37.92], [3.98, 5.37, 36.55], [3.98, 2.53, 36.55], [1.98, 3.95, 35.22], [1.98, 1.12, 35.18], [3.98, 2.51, 33.81], [3.98, 5.39, 33.83], [1.98, 1.11, 32.48], [1.98, 3.95, 32.48], [3.98, 5.23, 31.12], [3.98, 2.63, 31.07]], "largest_force_eV_per_A": 0.02}, "notes_on_the_results": {"warnings": ["The crystals have begun to react or mix, and the values include that. These atoms have lost at least half of their shortest bonds to their own crystal, and are bonded to the other: 1 Al of AlGaAs₂ (from As to Rh) and 1 As of AlGaAs₂ (from Al to Rh)."]}, "run_times": ["structure search with the learned potential PET-MAD and D3 (44 atoms): 158 s on 16 vCPUs (AMD EPYC).", "r²SCAN+rVV10 potentials and edges of a bulk crystal in our DFT code (4 atoms): 7 s on 16 vCPUs (Intel Xeon).", "HSE06 band edges of a bulk crystal in our DFT code (4 atoms): 9 s on 16 vCPUs (AMD EPYC).", "r²SCAN+rVV10 relaxation of a slab in our DFT code, 7 runs (20 to 44 atoms): 18 to 134 s each on 16 vCPUs (AMD EPYC, Intel Xeon).", "r²SCAN+rVV10 single point of a slab in our DFT code, 7 runs (20 to 44 atoms): 21 to 173 s each on 16 vCPUs (AMD EPYC, Intel Xeon)."]}